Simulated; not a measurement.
{"formula": "FrRuF6", "space_group": "R-3m", "property": "altermagnetism and spin splitting", "method": {"name": "r²SCAN", "program": "dft", "known_error": "Its classing of a given order agreed with a second analysis for all 137 antiferromagnets in our tests, so it is as sure as the calculated order and structure."}, "notes": ["In the calculated order, spins are opposed in all of the Ru–Ru pairs at 5.42 Å and in none at 7.18 Å. The real crystal's pattern can be another.", "The values leave out spin–orbit coupling.", "The remaining notes are on the crystal's structure and ground state.", "Nearly all the compounds of Fr from which the hull is built are copies of like elements' compounds, so a missing competing phase is likelier than usual.", "With spin–orbit coupling a gap in r²SCAN is usually too narrow, so it needn't be nearer the real one than the gap without.", "The magnetic orders were compared without spin–orbit coupling, which is strong on Ru, and can change which is lowest.", "r²SCAN can choose the wrong magnetic order, or give one to a crystal that really has none."], "caution": "The crystal's structure or ground state is in some doubt; see the notes after the results.", "structure": {"cell": {"a": 8.12, "c": 8.151}, "sites": [["Fr", "3a", 0, 0, 0], ["Ru", "3b", 0, 0, 0.5], ["F", "18h", 0.1077, 0.8923, 0.6343]], "relaxed_in": "r²SCAN", "starting_structure": "a guess, made by putting other elements into another crystal's structure, with its cell estimated from like compounds, by learned potentials and a fit to DFT's volumes"}, "values": {"is_altermagnet": false, "largest_spin_moment_within_a_sphere_μB": 1.63}, "ground_state": {"method": "r²SCAN", "program": "dft", "energy_above_hull_meV_per_atom": 0, "magnetic_order": "antiferromagnetic"}, "notes_on_the_results": {"notes": ["It isn't an altermagnet, since a translation takes one spin's atoms to the other's, which makes the two spins' bands the same at every k-point. None of the orders that were searched is one.", "The remaining notes are on the crystal's structure and ground state.", "Without a U, the gap in r²SCAN of a compound with moments on an open d shell can be several times too narrow."]}}